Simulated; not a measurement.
{"film": "amorphous Ga–Zn oxide (Ga:Zn = 5:1)", "defect": "an oxygen vacancy", "series": "Oxygen vacancies in amorphous Ga–Zn oxide (Ga:Zn = 5:1), from site to site", "method": "Plane-wave PAW DFT in our DFT code, at the one k-point (¼, ¼, ¼) and at the film's own fixed lattice. r²SCAN found the structures, with the middle of a smooth cutoff at 330 eV in the searches and then at 540 eV. HSE06, DD-PBE0 and HISS are single points at those structures, at 510 eV. DD-PBE0 has 1/ε∞ = 0.309 of exact exchange, by the film's calculated ε∞, and HISS is a double range-separated hybrid. An even number of electrons was relaxed without spin, and then tested for a lower magnetic state in r²SCAN, but in the hybrids only at saddles with a narrow gap. \"HSE06, relaxed\" is no single point, but has each structure converged again in HSE06. At each charge DFT relaxed starting structures about the site, and for a full shell that stayed there a learned potential proposed more. The lowest form at the site was taken, which needn't be the lowest in the cell. Where hops were searched, it then settled, step by step, into any lower minimum that it reaches with its electrons kept, either over less than 0.2 eV or, if that minimum is no hop away, by a way no higher than its lowest hop. Values are for the settled form unless they say otherwise. A vacancy lies at that O site of the perfect film which is left over when all O are matched to those by the least movement, so it can move while trapped electrons stay on some of the same metals. An ionised one often settles at another site, and its main level then includes that move. Annealing, which wasn't done, would let an ionised one find lower sites and the glass close up further about it, and so raise its levels. A hop moves an O or H by over 1.5 Å to another site, or changes what an H is bonded to. It keeps any trapped electrons at every minimum and saddle on its way, and in r²SCAN has a barrier back of at least 0.15 eV. Its barrier is r²SCAN's highest saddle over the start, with no zero-point energy or correction for images. Where it has several, those within 0.1 eV of that one were tested too, and some lower ones, as where its prefactor is large. Its rate adds the waiting time over any of them that lengthens the wait by a quarter or more in some method. An untested one may still be the slowest. A rate is along that one way, and counts no time in any minimum but the start. A hop's end may fall further. A single hop may be undone, so these aren't the activation energies of diffusion. Climbing-image nudged elastic bands (NEBs) ran towards the likeliest neighbouring minima. A saddle was sought at each hump, and any that converged was relaxed down both sides, until saddles, or NEBs with no hump, joined the two ends, or a few rounds had run. The lowest hops found are given, with each sort of end in turn. Rates are from harmonic transition-state theory with quantum modes and no thermal expansion, times Skodje and Truhlar's tunnelling factor for a parabolic barrier. A prefactor is one saddle's rate divided by exp(−barrier/kT), so it includes the zero-point energy, which the barrier leaves out. Every method's rate has r²SCAN's prefactor, in which any other mode within 15 cm⁻¹ of zero counts as 15. The modes are the whole cell's, at the lower cutoff. Structures and charges are r²SCAN's. In, Ga and Zn count as bonded to O within 2.65, 2.35 and 2.5 Å, and to H within 2.45, 2.2 and 2.25. A bond to O is broken or made if it passes that by 0.15 Å on both sides. Coordinates are in Å from the O, the vacant site, the H or the middle of two H.", "film's_making": "The film is modelled by 8 cubic, periodic and stoichiometric cells of 174 atoms, with no surface and no hydrogen of their own. A learned potential cooled each from a melt, at 10 K/ps from 1,900 to 700 K, at no pressure. r²SCAN relaxed the cells to zero pressure, though a cube keeps a shear stress of about 1 GPa, and aged them: it put a vacancy (neutral, and +2) or a proton at each O, or a hydride beside each metal atom, relaxed, undid that and relaxed again, and kept any form that was over 0.04 eV lower with no O–O or metal–metal bond. A wider search can still find lower ones. A sputtered or ALD film isn't made so, and its structure may differ.", "known_errors": "At 34 sites r²SCAN's search was repeated with twice the effort and another seed. Of their 50 lowest barriers, 37 stayed within 0.05 eV. The rest moved by a median of 24%, and three several-fold, mostly as the defect began in another form. At the full cutoff and with opposite finite differences, 12 hops' r²SCAN prefactors moved by 0.08 of a decade (root mean square; 20%), but the harmonic approximation itself wasn't tested. Converged again in cells eight times as large, in r²SCAN at the lower cutoff, 61 barriers moved by 0.10 eV (root mean square; 12% of their mean), and most where the defect rearranges the film widely. Nine more had saddles whose filled level lay over r²SCAN's conduction edge or within 0.3 eV of it, and at least four of those ionised. Even with their electrons kept at the defect, the nine fell by 25% on average (17% in HSE06 at those structures), and two by over 75%. At the same structures, 31 r²SCAN barriers differed in VASP by 0.05 eV (root mean square; 6%). Against the RPA at the same structures, 36 barriers of defects with H were on average 12% lower in r²SCAN, and 7 to 8% in HSE06 and DD-PBE0, while HISS's scattered by 12%. For 24 of bare vacancies, the root mean square difference was 5% in HSE06 and DD-PBE0, 10% in r²SCAN and 14% in HISS. ", "lab_check": "We found no measured barrier or rate that is known to be this defect's, so these values are unchecked. Models of films' anneals and transistors' drift that were built on like calculations have missed their tests against measurements.", "cell": {"atoms": "Ga60 Zn12 O102", "side_Å": 12.77, "film's_density_g/cm³": 5.2}, "site": "cell 1, site 136 (Ga3), an O that was chosen at random, apart from its cell's others", "charges": [{"charge": "+2", "start": {"vacant_O_site_in_the_perfect_film,_which_isn't_the_chosen_one": {"its_metals_(and_how_many_O_each_has)": "Ga at 1.88 Å (5 O), Zn at 1.89 Å (4 O), Zn at 1.93 Å (4 O)", "Bader_charge_e": -1.32, "electron's_potential_energy_over_the_mean_at_O_eV": 0.85}}, "search": "21 relaxations at neighbouring places, 83 NEBs and 96 saddles, after pooling with another search in this cell", "hops": [{"hop": "the vacancy moves", "saddles_on_the_way": 3, "film's_change": {"furthest_move": "O by 1.99 Å", "move_over_0.5_Å": "4 O, 2 Zn and 2 Ga", "bonds_broken": "6 Ga–O and 2 Zn–O", "bonds_made": "4 Ga–O and 2 Zn–O"}, "saddle": {"its_unstable_mode_moves_most": "O", "moving_O's_metals": "Ga at 1.81 Å (5 O), Ga at 1.83 Å (5 O)", "atoms_within_3.5_Å_of_the_moving_O_xyz": "O 0.00 0.00 0.00; Ga 0.89 -1.06 1.17; Ga -1.69 0.60 0.35; O -1.06 2.28 -0.29; Ga 0.68 2.34 -0.95; O 2.29 -1.34 -0.21; O -0.29 -0.31 2.81; O -2.46 -0.89 1.28; Zn 1.13 -2.31 -1.51; O 2.03 1.42 -1.74; O 0.05 -2.72 1.48; O 1.55 2.87 0.72", "imaginary_wavenumber_cm⁻¹": 43}, "end": {"metals_about_the_emptied_site": "Ga3"}, "end_over_the_start_eV": {"r²SCAN": 0.77, "HSE06": 0.8, "DD-PBE0": 0.84, "HISS": 0.87, "HSE06, relaxed": 0.8}, "barrier_eV": {"r²SCAN": 1.16, "HSE06": 1.22, "DD-PBE0": 1.25, "HISS": 1.3, "HSE06, relaxed": 1.22}, "barrier's_range_across_methods": {"eV": 0.14, "percent_of_their_mean": 11}, "zero-point_change_eV": -0.05, "rates": {"100 °C": {"prefactor_THz": 120.0, "log10_of_the_rate_per_second": {"r²SCAN": -1.7, "HSE06": -2.4, "DD-PBE0": -2.8, "HISS": -3.6, "HSE06, relaxed": -2.4}, "range_in_decades": 1.9}, "250 °C": {"prefactor_THz": 110.0, "log10_of_the_rate_per_second": {"r²SCAN": 2.8, "HSE06": 2.3, "DD-PBE0": 2.0, "HISS": 1.5, "HSE06, relaxed": 2.3}, "range_in_decades": 1.4}, "400 °C": {"prefactor_THz": 110.0, "log10_of_the_rate_per_second": {"r²SCAN": 5.3, "HSE06": 4.9, "DD-PBE0": 4.7, "HISS": 4.3, "HSE06, relaxed": 4.9}, "range_in_decades": 1.1}}}, {"hop": "the vacancy moves", "saddles_on_the_way": 6, "at_the_highest": "a rearrangement on the way", "film's_change": {"furthest_move": "O by 1.92 Å", "move_over_0.5_Å": "10 O, 2 Zn and 3 Ga", "bonds_broken": "9 Ga–O and 2 Zn–O", "bonds_made": "5 Ga–O and 3 Zn–O"}, "saddle": {"its_unstable_mode_moves_most": "Ga", "moving_O's_metals": "Ga at 1.79 Å (4 O), Ga at 1.86 Å (5 O), Ga at 2.30 Å (5 O)", "atoms_within_3.5_Å_of_the_moving_O_xyz": "O 0.00 0.00 0.00; Ga 0.93 -1.28 0.83; Ga -1.64 0.61 0.62; Ga 0.49 2.08 -0.86; O -1.32 2.11 -0.61; O -0.80 1.68 1.95; O 2.23 -1.48 -0.48; O 1.81 1.25 -1.74; O -2.43 -0.91 1.48; O -0.16 -2.69 1.45; Zn 1.16 -2.40 -1.90; O 1.42 2.88 0.62; O -3.44 0.44 -0.35", "imaginary_wavenumber_cm⁻¹": 48}, "end": {"metals_about_the_emptied_site": "Ga3"}, "end_over_the_start_eV": {"r²SCAN": 1.26, "HSE06": 1.22, "DD-PBE0": 1.21, "HISS": 1.12, "HSE06, relaxed": 1.22}, "barrier_eV": {"r²SCAN": 1.61, "HSE06": 1.58, "DD-PBE0": 1.54, "HISS": 1.47, "HSE06, relaxed": 1.58}, "barrier's_range_across_methods": {"eV": 0.14, "percent_of_their_mean": 9}, "zero-point_change_eV": 0.04, "other_saddles_that_slow_it": [{"over_r²SCAN's_highest_eV": {"r²SCAN": -0.08, "HSE06": -0.08, "DD-PBE0": -0.07, "HISS": -0.03}, "imaginary_wavenumber_cm⁻¹": 150, "zero-point_change_eV": 0.03, "prefactor_THz": {"100 °C": 4.8, "250 °C": 6.7, "400 °C": 7.8}}], "rates": {"100 °C": {"prefactor_THz": 10.0, "log10_of_the_rate_per_second": {"r²SCAN": -8.8, "HSE06": -8.4, "DD-PBE0": -7.9, "HISS": -7.2, "HSE06, relaxed": -8.4}, "range_in_decades": 1.7}, "250 °C": {"prefactor_THz": 15.0, "log10_of_the_rate_per_second": {"r²SCAN": -2.5, "HSE06": -2.2, "DD-PBE0": -1.8, "HISS": -1.4, "HSE06, relaxed": -2.2}, "range_in_decades": 1.1}, "400 °C": {"prefactor_THz": 18.0, "log10_of_the_rate_per_second": {"r²SCAN": 1.0, "HSE06": 1.2, "DD-PBE0": 1.5, "HISS": 1.8, "HSE06, relaxed": 1.2}, "range_in_decades": 0.8}}, "notes": ["Its rates count the other saddle given too, while the barrier and the prefactor beside them are those of r²SCAN's highest alone. A height over it is from single points at both saddles, as the search left them, with spin tested only at a narrow gap. Relaxed HSE06 takes HSE06's."]}, {"hop": "the vacancy moves", "saddles_on_the_way": 4, "film's_change": {"furthest_move": "O by 2.51 Å", "move_over_0.5_Å": "5 O, 2 Zn and 4 Ga", "bonds_broken": "7 Ga–O and 4 Zn–O", "bonds_made": "6 Ga–O and 2 Zn–O"}, "saddle": {"its_unstable_mode_moves_most": "O", "moving_O's_metals": "Ga at 1.78 Å (4 O), Zn at 1.85 Å (3 O)", "atoms_within_3.5_Å_of_the_moving_O_xyz": "O 0.00 0.00 0.00; Ga 1.29 0.80 0.94; Zn 0.83 -0.40 -1.61; O 0.23 2.20 1.55; Ga -1.52 2.16 0.81; O -2.20 0.59 1.64; O 2.79 0.78 -0.15; O -0.48 -1.53 -2.43; O 2.17 0.00 2.43; O -3.17 -0.43 -1.33; Ga -3.45 -0.15 0.49", "imaginary_wavenumber_cm⁻¹": 92}, "end": {"metals_about_the_emptied_site": "Ga3"}, "end_over_the_start_eV": {"r²SCAN": 1.28, "HSE06": 1.34, "DD-PBE0": 1.38, "HISS": 1.39, "HSE06, relaxed": 1.34}, "barrier_eV": {"r²SCAN": 1.65, "HSE06": 1.74, "DD-PBE0": 1.79, "HISS": 1.84, "HSE06, relaxed": 1.74}, "barrier's_range_across_methods": {"eV": 0.18, "percent_of_their_mean": 10}, "zero-point_change_eV": -0.02, "rates": {"100 °C": {"prefactor_THz": 48.0, "log10_of_the_rate_per_second": {"r²SCAN": -8.6, "HSE06": -9.8, "DD-PBE0": -10.5, "HISS": -11.1, "HSE06, relaxed": -9.8}, "range_in_decades": 2.5}, "250 °C": {"prefactor_THz": 50.0, "log10_of_the_rate_per_second": {"r²SCAN": -2.2, "HSE06": -3.0, "DD-PBE0": -3.5, "HISS": -4.0, "HSE06, relaxed": -3.0}, "range_in_decades": 1.8}, "400 °C": {"prefactor_THz": 51.0, "log10_of_the_rate_per_second": {"r²SCAN": 1.3, "HSE06": 0.7, "DD-PBE0": 0.3, "HISS": 0.0, "HSE06, relaxed": 0.7}, "range_in_decades": 1.4}}}]}, {"charge": "0", "start": {"vacant_O_site_in_the_perfect_film": {"its_metals_(and_how_many_O_each_has)": "Ga at 1.83 Å (4 O), Ga at 1.86 Å (4 O), Ga at 1.93 Å (5 O)", "Bader_charge_e": -1.3, "electron's_potential_energy_over_the_mean_at_O_eV": -0.29}, "trapped_electrons": {"in_a_bond_whose_level_is_mixed_with_r²SCAN's_highest_valence_state,_or_lies_under_it": "Ga with 3 O (and gains 0.58 e), Ga with 3 O (and gains 0.65 e)", "closest_of_those_metals": "Ga–Ga at 2.58 Å, against 3.22 in the perfect film"}}, "search": "15 relaxations at neighbouring places, 16 NEBs and 19 saddles", "ionising": "It can give electrons to the conduction band. In r²SCAN the lowest such way found has its top 1.33 eV over the start. That is only an upper bound, and has no rate, since the band lies well over its true edge at this k-point. That way is lower than any hop that was found at this charge, so in r²SCAN it would probably ionise first.", "hops": [{"hop": "the vacancy moves", "saddles_on_the_way": 1, "film's_change": {"furthest_move": "O by 2.89 Å", "move_over_0.5_Å": "3 O and 2 Ga", "bonds_broken": "4 Ga–O", "bonds_made": "5 Ga–O"}, "saddle": {"its_unstable_mode_moves_most": "O", "moving_O's_metals": "Ga at 1.99 Å (4 O), Ga at 2.00 Å (4 O), Ga at 2.13 Å (4 O)", "atoms_within_3.5_Å_of_the_moving_O_xyz": "O 0.00 0.00 0.00; Ga 1.68 -0.05 1.07; Ga -1.09 -0.35 -1.64; Ga -0.95 0.89 1.68; Ga 1.33 1.11 -1.79; O 2.04 1.53 0.00; O -2.60 0.21 -0.63; O -1.42 2.48 0.89; O -1.12 -2.21 -1.69; Zn -1.25 -2.74 0.15; O 0.37 -2.90 1.25; O 3.04 -1.04 0.37; O -2.15 -1.84 1.74; Ga -0.48 -2.07 2.74", "imaginary_wavenumber_cm⁻¹": 402}, "end": {"trapped_electrons": {"of_the_highest_filled_level": "Ga with 3 O has 22% (and gains 0.66 e), Ga with 4 O has 18% (and gains 0.54 e)", "closest_of_those_metals": "Ga–Ga at 2.48 Å, against 3.11 in the perfect film"}, "metals_about_the_emptied_site": "Ga2"}, "end_over_the_start_eV": {"r²SCAN": -1.28, "HSE06": -1.29, "DD-PBE0": -1.34, "HISS": -1.42, "HSE06, relaxed": -1.29}, "barrier_eV": {"r²SCAN": 2.2, "HSE06": 2.41, "DD-PBE0": 2.62, "HISS": 2.94, "HSE06, relaxed": 2.41}, "barrier's_range_across_methods": {"eV": 0.75, "percent_of_their_mean": 30}, "zero-point_change_eV": -0.08, "rates": {"100 °C": {"prefactor_THz": 230.0, "log10_of_the_rate_per_second": {"r²SCAN": -15.3, "HSE06": -18.2, "DD-PBE0": -21.0, "HISS": -25.4, "HSE06, relaxed": -18.2}, "range_in_decades": 10.1}, "250 °C": {"prefactor_THz": 160.0, "log10_of_the_rate_per_second": {"r²SCAN": -6.9, "HSE06": -9.0, "DD-PBE0": -11.0, "HISS": -14.1, "HSE06, relaxed": -9.1}, "range_in_decades": 7.2}, "400 °C": {"prefactor_THz": 140.0, "log10_of_the_rate_per_second": {"r²SCAN": -2.3, "HSE06": -3.9, "DD-PBE0": -5.5, "HISS": -7.9, "HSE06, relaxed": -3.9}, "range_in_decades": 5.6}}}], "notes": ["Its first way out only rearranged the O about it, while its electrons stayed on the same two metals. The search went on past such minima, and counted them as its own site."]}], "note_on_the_runs": "A run of rough relaxations has up to four, with the time of all and the steps of the longest.", "run_times": ["rough r²SCAN relaxations of a search, in our DFT code, 11 runs (173 atoms): 274 to 1,132 s each on 4 vCPUs (AMD EPYC, Intel Xeon).", "rough r²SCAN bands, with their saddles and descents, in our DFT code, 72 runs (173 atoms): 217 to 3,808 s each on 4 vCPUs (AMD EPYC, Intel Xeon).", "a rough r²SCAN saddle and its descents, in our DFT code, 3 runs (173 atoms): 429 to 482 s each on 4 vCPUs (AMD EPYC 9755).", "rough r²SCAN bands, with their saddles and descents, in our DFT code, 26 runs (173 atoms): 236 to 2,303 s each on 8 vCPUs (AMD EPYC, AMD EPYC 9755, Intel Xeon).", "r²SCAN saddle search and single point, in our DFT code, 4 runs (173 atoms): 210 to 400 s each on 8 vCPUs (AMD EPYC, AMD EPYC 9755).", "single points in HSE06, DD-PBE0, HISS, with the search for lower states, in our DFT code, 8 runs (173 atoms): 37 to 53 s each on one H100.", "HSE06 saddle search and single point, in our DFT code, 4 runs (173 atoms): 24 to 30 s each on one H100.", "r²SCAN relaxation and single point, in our DFT code, 3 runs (173 atoms): 174 to 296 s each on 8 vCPUs (AMD EPYC, AMD EPYC 9755).", "HSE06 relaxation and single point, in our DFT code, 4 runs (173 atoms): 20 to 25 s each on one H100.", "the whole cell's rough r²SCAN force constants, by finite differences, in our DFT code, 7 runs (173 atoms): 164 to 198 s each on one H100.", "rough r²SCAN bands, with their saddles and descents, in our DFT code (173 atoms): 130 s on one H100.", "r²SCAN saddle search and single point, in our DFT code (173 atoms): 17 s on one H100.", "r²SCAN relaxation and single point, in our DFT code (173 atoms): 12 s on one H100.", "single points in r²SCAN, HSE06, DD-PBE0, HISS, with the search for lower states, in our DFT code, 2 runs (173 atoms): 48 to 54 s each on one H100."]}